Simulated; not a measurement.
{"series": "The midpoint of the slip by 1/2[1 -1 1] on (1 1 0) in bcc Mo(1−x)Ti(x)", "what_changes": "the composition", "about": "These values are gathered from the members' own records, and the series may have further members that aren't given here. A pair of members is compared in the methods that have both. The methods disagree on it if two put it in opposite orders, each by more than any stated margin, and it's otherwise too close to tell if one is within that margin. Signs are counted likewise. A percentage is null where the mean size is within the margin. Agreement between methods doesn't show that they're right.", "quantities": [{"quantity": "the fault's energy, in mJ/m²", "methods_and_checks": ["r²SCAN relaxed a member in the DFT code, with plane waves and PAW, and any other functional is a single point on that structure, scaled to its own volume but for HSE06 and TASK. The energy of slip hasn't been checked against measurements."], "members": [{"member": "x = 0", "r2SCAN": 1560.0, "PBEsol": 1492.0, "RPBE": 1377.0}, {"member": "x = 0.083", "note": "Its 3 quasirandom cells span 4.1 mJ/m².", "r2SCAN": 1611.0, "PBEsol": 1571.0, "RPBE": 1439.0}, {"member": "x = 0.25", "note": "Its 3 quasirandom cells span 15.3 mJ/m².", "r2SCAN": 1315.0, "PBEsol": 1317.0, "RPBE": 1187.0}, {"member": "x = 0.5", "note": "Its 3 quasirandom cells span 19.2 mJ/m². For 1 of the structures r²SCAN's search found a state with moments on most atoms of an element, of up to 0.4 μB, and up to 0.2 meV an atom lower. The host isn't a magnet, so that was taken as the functional's error, and the state without spin is given. Other structures kept more local moments, so their energies may be too low against these. r²SCAN gave atoms moments of up to 0.84 μB, though the host isn't a magnet. It tends to overstate metals' magnetism.", "r2SCAN": 877.0, "PBEsol": 873.0, "RPBE": 783.0}], "agreement": {"margin": 3.0, "all methods": {"on_each_member's_sign": {"agree": 4, "disagree": 0}, "on_each_pair's_order": {"agree": 6, "disagree": 0}}, "PBEsol against r2SCAN": {"on_each_member's_sign": {"agree": 4, "disagree": 0}, "on_each_pair's_order": {"agree": 6, "disagree": 0}, "mean_difference": -27.5, "mean_absolute_difference_as_percent_of_the_mean_size": 2.1, "mean_absolute_difference_in_changes_between_members_as_percent_of_their_mean_size": 10.1}, "RPBE against r2SCAN": {"on_each_member's_sign": {"agree": 4, "disagree": 0}, "on_each_pair's_order": {"agree": 6, "disagree": 0}, "mean_difference": -144.0, "mean_absolute_difference_as_percent_of_the_mean_size": 10.8, "mean_absolute_difference_in_changes_between_members_as_percent_of_their_mean_size": 12.7}}}]}